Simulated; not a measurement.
{"series": "Pairs of an interstitial H with a defect on a site of Hf in polar Hf0.5Zr0.5O2 with its cations ordered, at the charge -2", "what_changes": "the partner", "about": "These values are gathered from the members' own records, and the series may have further members that aren't given here. A pair of members is compared in the methods that have both. The methods disagree on it if two put it in opposite orders, each by more than any stated margin, and it's otherwise too close to tell if one is within that margin. Signs are counted likewise. A percentage is null where the mean size is within the margin. Agreement between methods doesn't show that they're right.", "quantities": [{"quantity": "the relaxation volume with the Fermi level tied to the valence band's edge, in Å³", "methods_and_checks": ["Plane-wave PAW DFT, from supercells' stresses, with each method on its own lattice. Against measurements, and as a share of their mean size, HSE06 missed the volumes of 12 dopants in Si, Ge, GaAs and diamond by 20% on average, the pressure shifts of 16 levels in Si, Ge, GaAs and InP by 19%, and the traceless dipoles of 6 defects in Si and diamond by 26%, with every clear sign right. Most of those levels' shifts are largely the band's own. No other host was checked, and so no oxide or nitride."], "members": [{"member": "Al on a site of Hf", "HSE06": 1.5, "DD-r²SCAN": 1.5, "r²SCAN": 1.8}, {"member": "Ga on a site of Hf", "HSE06": 3.2, "DD-r²SCAN": 3.1, "r²SCAN": 3.4}, {"member": "La on a site of Hf", "HSE06": 16.1, "DD-r²SCAN": 16.6, "r²SCAN": 16.6}, {"member": "Sc on a site of Hf", "HSE06": 4.0, "DD-r²SCAN": 4.4, "r²SCAN": 4.4}, {"member": "Ta on a site of Hf", "HSE06": 4.3, "DD-r²SCAN": 4.5, "r²SCAN": 4.6}, {"member": "Ti on a site of Hf", "HSE06": 2.7, "DD-r²SCAN": 3.0, "r²SCAN": 3.0}, {"member": "Y on a site of Hf", "HSE06": 9.4, "DD-r²SCAN": 9.8, "r²SCAN": 9.9}], "agreement": {"margin": 0.7, "all methods": {"on_each_member's_sign": {"agree": 7, "disagree": 0}, "on_each_pair's_order": {"agree": 19, "disagree": 0, "too_close_to_tell": 2}}, "DD-r²SCAN against HSE06": {"on_each_member's_sign": {"agree": 7, "disagree": 0}, "on_each_pair's_order": {"agree": 19, "disagree": 0, "too_close_to_tell": 2}, "mean_difference": 0.243, "mean_absolute_difference_as_percent_of_the_mean_size": 4.6, "mean_absolute_difference_in_changes_between_members_as_percent_of_their_mean_size": 4.8}, "r²SCAN against HSE06": {"on_each_member's_sign": {"agree": 7, "disagree": 0}, "on_each_pair's_order": {"agree": 19, "disagree": 0, "too_close_to_tell": 2}, "mean_difference": 0.357, "mean_absolute_difference_as_percent_of_the_mean_size": 6.1, "mean_absolute_difference_in_changes_between_members_as_percent_of_their_mean_size": 2.4}}}]}